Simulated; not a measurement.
{"series": "The size of Ta on a site of Al in crystals with a gap, at the charge 0", "what_changes": "the host", "about": "These values are gathered from the members' own records, and the series may have further members that aren't given here. A pair of members is compared in the methods that have both. The methods disagree on it if two put it in opposite orders, each by more than any stated margin, and it's otherwise too close to tell if one is within that margin. Signs are counted likewise. A percentage is null where the mean size is within the margin. Agreement between methods doesn't show that they're right.", "quantities": [{"quantity": "the relaxation volume, in Å³", "methods_and_checks": ["Plane-wave PAW DFT, from supercells' stresses, with each method on its own lattice. Against measurements, and as a share of their mean size, HSE06 missed the volumes of 12 dopants in Si, Ge, GaAs and diamond by 20% on average, the pressure shifts of 16 levels in Si, Ge, GaAs and InP by 19%, and the traceless dipoles of 6 defects in Si and diamond by 26%, with every clear sign right. Most of those levels' shifts are largely the band's own. No other host was checked, and so no oxide or nitride."], "members": [{"member": "wurtzite AlN", "HSE06": 7.0, "DD-r²SCAN": 7.3, "r²SCAN": 7.1}, {"member": "α-Al2O3", "HSE06": 10.7, "DD-r²SCAN": 10.7, "r²SCAN": 10.7}], "agreement": {"margin": 0.7, "all methods": {"on_each_member's_sign": {"agree": 2, "disagree": 0}, "on_each_pair's_order": {"agree": 1, "disagree": 0}}, "DD-r²SCAN against HSE06": {"on_each_member's_sign": {"agree": 2, "disagree": 0}, "on_each_pair's_order": {"agree": 1, "disagree": 0}, "mean_difference": 0.15, "mean_absolute_difference_as_percent_of_the_mean_size": 1.7, "mean_absolute_difference_in_changes_between_members_as_percent_of_their_mean_size": 8.1}, "r²SCAN against HSE06": {"on_each_member's_sign": {"agree": 2, "disagree": 0}, "on_each_pair's_order": {"agree": 1, "disagree": 0}, "mean_difference": 0.05, "mean_absolute_difference_as_percent_of_the_mean_size": 0.6, "mean_absolute_difference_in_changes_between_members_as_percent_of_their_mean_size": 2.7}}}]}